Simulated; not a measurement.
{"formula": "Ti4VGa3", "space_group": "I4/mcm", "property": "Bader charges", "method": {"name": "r²SCAN, with Bader's analysis of the density", "program": "our DFT code", "known_error": "In our tests on over 100 crystals, our DFT code's and VASP's mean charges of an element differed by 0.01 e in the median, and by about 0.3 e at most, in perchlorates, where our DFT code's match a calculation with all the electrons."}, "notes": ["Sites are numbered by element in the order of the structure's list, and are given only where an element's atoms differ by 0.05 e or more.", "A Bader charge is not an oxidation state: in a salt it's usually smaller, and in an alloy it also counts how the atoms share the space.", "Our own script averages the atoms' charges, and gives any maximum of the density on a bond between two like atoms of a non-metal or metalloid to those atoms.", "Electrons between the atoms, as in an electride, count as an atom's unless the density has a maximum there.", "The remaining notes are on the crystal's structure and ground state.", "r²SCAN can give a metal moments that are too large, or that the real one lacks, and can choose the wrong order."], "caution": "The crystal's structure or ground state is in some doubt; see the notes after the results.", "structure": {"cell": {"a": 10.052, "c": 5.006}, "sites": [["Ti", "16k", 0.0801, 0.2256, 0], ["V", "4b", 0, 0.5, 0.25], ["Ga", "4a", 0, 0, 0.25], ["Ga", "8h", 0.1602, 0.6602, 0]], "relaxed_in": "r²SCAN", "starting_structure": "a guess, made by putting other elements into another crystal's structure, and relaxing or resizing it with learned potentials"}, "values": {"mean_charges_e": {"Ti": 1.08, "V": 0.4, "Ga": -1.57}, "charges_of_unlike_sites_e": {"Ga1": -1.43, "Ga2": -1.64}, "mean_basin_volumes_Å3": {"Ti": 12.2, "V": 13.5, "Ga": 21.4}}, "ground_state": {"method": "r²SCAN", "program": "our DFT code", "energy_above_hull_meV_per_atom": 0, "magnetic_order": "ferrimagnetic"}, "notes_on_the_results": {"notes": ["The remaining notes are on the crystal's structure and ground state.", "In its magnetic order, a distortion shifts atoms by up to 0.03 Å, which is averaged out in the structure that is given."]}, "run_times": {"this_property": ["Our DFT code, r²SCAN single point with Bader charges (16 atoms, 360 k-points, spin-polarised): 58 s on 16 vCPUs (AMD EPYC)."]}}